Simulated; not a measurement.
{"formula": "Zr2Pt2In", "space_group": "P4_2/mnm", "property": "plasma frequency and Fermi velocity", "method": {"name": "r²SCAN", "program": "The DFT code and BoltzTraP2 26.3.1", "known_error": "In our tests on 28 metals, its plasma frequencies missed the measured ones by 13% in the median and were mostly too high, most of all in the magnets Fe and FeSn, at 1.7 and 2.6 times the measured."}, "notes": ["BoltzTraP2 interpolated the bands from 384 irreducible k-points. The sums over the Fermi surface are at 300 K, without spin–orbit coupling. The plasma frequency is Drude's, unscreened. All electrons are taken to have one mean free path λ, which isn't calculated. Correlations that make electrons heavier are left out."], "values": {"plasma_frequency_eV": 3.22, "rms_fermi_velocity_1e5_m_per_s": 3.95, "resistivity_times_mean_free_path_1e-16_ohm_m2": 19.8, "lowest_plasma_frequency_eV": 2.44, "highest_plasma_frequency_eV": 4.38, "resistivity_times_mean_free_path_along_best_axis_1e-16_ohm_m2": 10.9, "resistivity_times_mean_free_path_along_worst_axis_1e-16_ohm_m2": 33.3}, "structure": {"cell": {"a": 7.524, "c": 6.861}, "sites": [["Zr", "4f", 0.1521, 0.1521, 0], ["Zr", "4g", 0.3152, 0.6848, 0], ["Pt", "8j", 0.3691, 0.3691, 0.2176], ["In", "4d", 0, 0.5, 0.25]], "relaxed_in": "r²SCAN", "starting_structure": "a guess, made by putting other elements into a known structure and scaling its cell"}, "ground_state": {"method": "r²SCAN", "program": "dft", "energy_above_hull_meV_per_atom": 0, "magnetic_order": "none"}, "notes_on_the_results": {"notes": ["The plasma frequency is 2.44 eV in the ab plane and 4.38 along c, with a root mean square of 3.22. On their own k-mesh, these sums have 0.49 states per eV and atom at the Fermi level.", "The resistivity times λ is 33.3 × 10⁻¹⁶ Ω m² in the ab plane and 10.9 along c, with a harmonic mean of 19.8."]}, "run_times": {"this_property": ["r²SCAN single point with band energies, 7 runs (20 atoms, 128 k-points): from 9 s (bands at 30 k-points) to 85 s (bands at 384 k-points) on 16 vCPUs, summing to 4.8 min.", "BoltzTraP2, band interpolation and Boltzmann transport, 4 runs (20 atoms, 10 bands): from 2 s (30 irreducible k-points) to 3 s (384 irreducible k-points) on 4 vCPUs (Intel Xeon), summing to 11 s.", "Together these used 78 vCPU-minutes."]}}